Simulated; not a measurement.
{"formula": "Ba3Au4Al4", "space_group": "Cmcm", "property": "orbital make-up of the electronic states", "method": {"name": "r²SCAN, with Löwdin's projections of the states", "program": "our DFT code", "known_error": "In our tests on 61 crystals, our DFT code and VASP agreed within 0.05 eV on a centre and 1 point on a share nine times in ten, but another choice of orbitals often changes a share by 10 to 60% of itself, and typically moves a centre by 0.1 eV, or by 0.3 for an early metal's d and 0.7 for a metal's p."}, "notes": ["Our DFT code projects the states on free atoms' orbitals, made orthogonal by Löwdin's method, and our own script averages over energy, so counts and shares are approximate.", "A shell's centre is the mean energy of the middle 80% of its filled states, over all its element's atoms, and its marks are the means around their 10% and 90% points. Its count includes its share of the bonds, so a formally empty shell has one too.", "Energies are from the Fermi level, and states are counted down to −12 eV, or −17 for Ba 5p and Al 3p. A shell may have gaps between its marks, so its centre is a mean and needn't be a level. Weight in a distant band can pull a mark far out, and the centre too.", "Densities of states are of both spins, and are converged to about 5%, except beside narrow peaks and in dips. Those at the Fermi level are averaged over about 0.1 eV, so beside a steep edge they take in its tail.", "The rest of the states lies in shells that aren't named, such as most elements' outer s, or in no orbital, as between the atoms. Most metals' empty p shells aren't projected on, so their neighbours' counts and shares take in part of that weight.", "The empty d shell of Ba is projected on for the shares, and not for the counts.", "The d shell of Ba is wide enough to take in part of the neighbours' states, so its weight at the Fermi level can be too high.", "These states are calculated without spin–orbit coupling, which would split Au 5d and Ba 5p."], "values": {"filled_shells": {"Ba 5p": {"electrons_per_atom": 6.0, "centre_eV": -14.11, "lower_mark_eV": -14.5, "upper_mark_eV": -13.7}, "Au 5d": {"electrons_per_atom": 9.7, "centre_eV": -5.1, "lower_mark_eV": -6.1, "upper_mark_eV": -4.3}, "Al 3p": {"electrons_per_atom": 2.7, "centre_eV": -2.99, "lower_mark_eV": -7.5, "upper_mark_eV": -0.3}}, "states_at_the_fermi_level_per_eV_per_atom": 0.43, "mean_states_per_eV_per_atom_in_ranges_from_the_fermi_level": {"−1.5 to 0 eV": 0.46, "−0.3 to 0 eV": 0.55, "0 to 0.3 eV": 0.36, "0 to 1.5 eV": 0.44}, "shares_at_the_fermi_level_percent": {"Al 3p": 41, "Ba 5d": 37, "Au 5d": 5, "the rest": 17}, "states_at_the_fermi_level_per_eV_per_atom_of_its_element": {"Ba 5d": 0.58, "Au 5d": 0.063, "Al 3p": 0.49}}, "structure": {"cell": {"a": 10.886, "b": 8.33, "c": 12.367}, "sites": [["Ba", "4c", 0, 0.0202, 0.25], ["Ba", "8e", 0.2166, 0, 0], ["Au", "8f", 0, 0.326, 0.0737], ["Au", "8g", 0.1921, 0.6938, 0.25], ["Al", "8f", 0, 0.3638, 0.6293], ["Al", "8g", 0.1341, 0.3905, 0.25]], "relaxed_in": "r²SCAN", "starting_structure": "a guess, made by putting other elements into another crystal's structure, and relaxing or resizing it with learned potentials"}, "ground_state": {"method": "r²SCAN", "program": "our DFT code", "energy_above_hull_meV_per_atom": 8, "magnetic_order": "none"}, "notes_on_the_results": {"notes": ["Within 1.5 eV of the Fermi level the density of states, per eV and atom and averaged over about 0.1 eV, is highest (0.59) at +0.85 eV. Within 1.5 eV of the Fermi level it is lowest (0.29) at the lower end of that range."]}, "run_times": {"this_property": ["Our DFT code, r²SCAN single point with density of states, 2 runs (22 atoms, 108 k-points, 600-point k-mesh for the density of states): 46 to 91 s each on 16 vCPUs.", "Of these, the runs added for the analysis of the shells (methods run: r²SCAN) used 12 vCPU-minutes.", "Of these, the runs added for the analysis of the Fermi level (methods run: r²SCAN) used 24 vCPU-minutes.", "A calculation may also rest on runs that weren't added for it."]}}